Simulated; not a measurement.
{"material": "amorphous Si₄₇La₂₇Y₂₆ oxide", "family": "silicate, aluminate and oxynitride glasses", "design": {"Al": 0, "Mg": 0, "Sr": 0, "La": 27, "Y": 26, "Sc": 0, "Ta": 0, "Ti": 0, "nitrogen": 0}, "nominal_atomic_percent": {"Si": 17.18, "La": 9.87, "Y": 9.51, "O": 63.44}, "method": "One small cell of this glass, which a learned potential quenched from the melt. r²SCAN in the DFT code relaxed the atoms without spin, in a cell whose volume the potential had set, and HSE06 was run on the result. A gap lies between a cell's highest filled and lowest empty levels at Γ, so tail and defect states count. The formation energy is from the elements' crystals and O₂ and N₂ molecules, with no correction. The quench is many orders of magnitude faster than any real melt's, and the glass has no hydrogen or pores, so a deposited film may be denser or lighter. This composition may crystallise or unmix when it is really melted.", "check_against_measurements": "None of these values has been checked against measurements.", "atoms_in_the_cell": {"La": 8, "O": 52, "Si": 14, "Y": 8}, "shows_crystalline_order": false, "formation_energy_ev_per_atom": -3.399, "r2scan_gap_ev": 4.571, "hse06_gap_ev": 5.601, "relaxation": {"converged": true, "steps": 8, "energy_change_ev": -0.107, "largest_force_left_ev_per_angstrom": 0.026}, "structure_from_the_learned_potential": {"cubic_cell_side_angstrom": 10.529, "positions_angstrom": {"La": [[10.056, 2.697, 8.748], [7.748, 9.102, 7.743], [3.636, 0.649, 6.132], [4.981, 4.184, 5.491], [0.753, 7.374, 6.013], [1.552, 10.216, 1.842], [7.449, 0.649, 0.694], [7.897, 7.37, 0.725]], "O": [[5.174, 2.497, 7.076], [5.03, 5.213, 7.778], [7.799, 3.059, 7.722], [0.677, 3.829, 1.51], [9.235, 1.807, 5.171], [6.091, 10.223, 3.012], [9.539, 8.036, 9.266], [7.752, 7.269, 3.069], [4.673, 9.044, 5.619], [6.347, 4.544, 2.391], [10.287, 6.433, 0.522], [9.168, 0.166, 9.184], [5.136, 1.705, 4.329], [7.106, 9.105, 10.142], [3.059, 7.123, 6.897], [2.218, 1.902, 0.716], [9.527, 9.551, 1.017], [7.844, 9.083, 4.774], [2.786, 4.777, 1.558], [6.924, 0.646, 6.873], [6.262, 1.576, 9.343], [7.503, 2.115, 2.88], [3.777, 3.658, 10.12], [9.178, 2.423, 0.496], [2.297, 7.82, 1.925], [3.742, 0.12, 8.302], [9.866, 9.452, 6.648], [1.189, 2.916, 4.6], [10.399, 1.66, 2.757], [5.091, 1.457, 1.471], [7.377, 6.565, 7.633], [1.158, 6.765, 8.576], [1.857, 9.472, 6.734], [1.065, 9.634, 9.935], [2.741, 4.108, 6.394], [0.853, 0.351, 4.867], [9.461, 5.304, 8.769], [0.751, 1.293, 7.324], [10.327, 7.948, 3.673], [1.39, 3.926, 9.61], [6.249, 6.094, 9.986], [7.3, 4.031, 4.811], [9.038, 4.095, 2.704], [0.13, 4.53, 6.494], [3.614, 9.434, 0.389], [4.927, 7.363, 1.839], [3.499, 6.909, 10.177], [5.185, 6.604, 5.289], [5.266, 7.809, 7.885], [1.504, 5.557, 4.499], [8.989, 6.791, 5.481], [3.403, 0.124, 3.203]], "Si": [[9.981, 9.532, 9.974], [4.512, 7.612, 6.387], [3.631, 7.902, 0.97], [7.482, 3.718, 3.196], [4.85, 0.814, 2.941], [2.151, 3.559, 0.539], [0.564, 10.468, 6.496], [5.994, 6.349, 8.405], [6.559, 1.984, 7.786], [8.794, 7.826, 4.225], [0.092, 1.735, 4.405], [1.379, 4.262, 5.498], [10.316, 6.492, 9.418], [9.884, 2.973, 1.831]], "Y": [[2.863, 5.165, 8.467], [1.039, 6.044, 2.323], [7.375, 0.796, 4.678], [4.869, 5.118, 0.939], [2.76, 8.765, 8.791], [8.501, 4.959, 6.637], [4.085, 1.372, 10.044], [5.822, 8.17, 3.751]]}}, "structure_relaxed_by_dft": {"cubic_cell_side_angstrom": 10.529, "positions_angstrom": {"La": [[10.044, 2.668, 8.77], [7.72, 9.114, 7.772], [3.607, 0.658, 6.125], [4.988, 4.177, 5.485], [0.763, 7.379, 5.977], [1.534, 10.205, 1.843], [7.464, 0.643, 0.723], [7.908, 7.332, 0.685]], "O": [[5.159, 2.491, 7.087], [5.014, 5.211, 7.771], [7.779, 3.072, 7.702], [0.711, 3.809, 1.54], [9.237, 1.841, 5.192], [6.063, 10.235, 3.048], [9.523, 8.047, 9.278], [7.771, 7.311, 3.045], [4.643, 9.048, 5.616], [6.36, 4.503, 2.368], [10.336, 6.437, 0.505], [9.158, 0.171, 9.18], [5.104, 1.754, 4.316], [7.079, 9.084, 10.155], [3.061, 7.119, 6.888], [2.217, 1.884, 0.69], [9.526, 9.563, 1.009], [7.833, 9.086, 4.796], [2.815, 4.765, 1.539], [6.914, 0.653, 6.885], [6.29, 1.576, 9.352], [7.52, 2.102, 2.888], [3.756, 3.642, 10.097], [9.234, 2.374, 0.526], [2.313, 7.796, 1.936], [3.749, 0.12, 8.289], [9.858, 9.433, 6.659], [1.191, 2.909, 4.637], [10.409, 1.65, 2.793], [5.095, 1.463, 1.476], [7.366, 6.568, 7.6], [1.156, 6.792, 8.561], [1.853, 9.465, 6.743], [1.057, 9.647, 9.933], [2.736, 4.099, 6.396], [0.839, 0.346, 4.895], [9.435, 5.335, 8.77], [0.76, 1.283, 7.351], [10.332, 8.014, 3.704], [1.361, 3.958, 9.634], [6.237, 6.099, 9.956], [7.291, 4.045, 4.795], [9.052, 4.094, 2.703], [0.154, 4.57, 6.504], [3.599, 9.418, 0.389], [4.938, 7.348, 1.811], [3.495, 6.891, 10.168], [5.197, 6.612, 5.293], [5.261, 7.813, 7.884], [1.517, 5.54, 4.48], [8.995, 6.782, 5.452], [3.385, 0.158, 3.198]], "Si": [[9.979, 9.544, 9.975], [4.512, 7.616, 6.384], [3.632, 7.882, 0.959], [7.5, 3.704, 3.193], [4.837, 0.834, 2.947], [2.16, 3.544, 0.53], [0.556, 10.455, 6.524], [5.985, 6.345, 8.38], [6.552, 1.991, 7.792], [8.793, 7.847, 4.225], [0.089, 1.735, 4.436], [1.381, 4.269, 5.501], [10.325, 6.504, 9.407], [9.914, 2.959, 1.858]], "Y": [[2.841, 5.169, 8.463], [1.052, 6.003, 2.303], [7.376, 0.811, 4.699], [4.894, 5.079, 0.893], [2.763, 8.766, 8.791], [8.51, 4.967, 6.625], [4.103, 1.371, 10.044], [5.818, 8.165, 3.737]]}}, "run_times": ["a learned potential's quench at 7 K/ps in LAMMPS, 4 melts to a run, 4 runs (402 atoms): 4,657 to 4,738 s each on 4 vCPUs (AMD EPYC).", "a learned potential's quench of 6 small cells in LAMMPS (82 atoms): 244 s on 4 vCPUs (AMD EPYC).", "r²SCAN relaxation, 6 runs (82 atoms): 36 to 215 s each on 16 vCPUs (AMD EPYC, Intel Xeon).", "r²SCAN single point, 6 runs (82 atoms): 6 to 12 s each on 16 vCPUs (AMD EPYC, Intel Xeon).", "HSE06 single point, 6 runs (82 atoms): 17 to 40 s each on 16 vCPUs (AMD EPYC, Intel Xeon)."]}